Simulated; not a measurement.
{"formula": "Sc2Rh4GaGe", "space_group": "P4/mmm", "property": "plasma frequency and Fermi velocity", "method": {"name": "r²SCAN", "program": "The DFT code and BoltzTraP2 26.3.1", "known_error": "In our tests on 28 metals, its plasma frequencies missed the measured ones by 13% in the median and were mostly too high, most of all in the magnets Fe and FeSn, at 1.7 and 2.6 times the measured."}, "notes": ["BoltzTraP2 interpolated the bands from 1056 irreducible k-points. The sums over the Fermi surface are at 300 K, without spin–orbit coupling. The plasma frequency is Drude's, unscreened. All electrons are taken to have one mean free path λ, which isn't calculated. Correlations that make electrons heavier are left out."], "structure": {"cell": {"a": 4.397, "c": 6.129}, "sites": [["Sc", "1a", 0, 0, 0], ["Sc", "1d", 0.5, 0.5, 0.5], ["Rh", "4i", 0, 0.5, 0.2491], ["Ga", "1b", 0, 0, 0.5], ["Ge", "1c", 0.5, 0.5, 0]], "relaxed_in": "r²SCAN", "starting_structure": "a guess, made by putting other elements into another crystal's structure, and relaxing or resizing it with learned potentials"}, "values": {"plasma_frequency_eV": 3.62, "rms_fermi_velocity_1e5_m_per_s": 3.73, "resistivity_times_mean_free_path_1e-16_ohm_m2": 15.7, "lowest_plasma_frequency_eV": 2.8, "highest_plasma_frequency_eV": 3.97, "resistivity_times_mean_free_path_along_best_axis_1e-16_ohm_m2": 12.9, "resistivity_times_mean_free_path_along_worst_axis_1e-16_ohm_m2": 28.1}, "ground_state": {"method": "r²SCAN", "program": "dft", "energy_above_hull_meV_per_atom": 24, "magnetic_order": "none"}, "notes_on_the_results": {"notes": ["The plasma frequency is 3.97 eV in the ab plane and 2.80 along c, with a root mean square of 3.62. On their own k-mesh, these sums have 0.53 states per eV and atom at the Fermi level.", "The resistivity times λ is 12.9 × 10⁻¹⁶ Ω m² in the ab plane and 28.1 along c, with a harmonic mean of 15.7."]}, "run_times": {"this_property": ["r²SCAN single point with band energies, 2 runs (8 atoms, 392 k-points): 13 s (bands at 168 k-points) and 19 s (bands at 75 k-points) on 4 vCPUs (AMD EPYC).", "r²SCAN single point with band energies, 5 runs (8 atoms, 392 k-points): from 9 s (bands at 396 k-points) to 13 s (bands at 1,056 k-points) on 16 vCPUs (AMD EPYC), summing to 55 s.", "BoltzTraP2, band interpolation and Boltzmann transport, 4 runs (8 atoms, 5 bands): from 3 s (75 irreducible k-points) to 11 s (1,056 irreducible k-points) on 4 vCPUs (AMD EPYC), summing to 23 s.", "Together these used 18 vCPU-minutes."]}}